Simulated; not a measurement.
{"formula": "Ca2Ir2Sn2B", "space_group": "C2/m", "property": "plasma frequency and Fermi velocity", "method": {"name": "r²SCAN", "program": "The DFT code and BoltzTraP2 26.3.1", "known_error": "In our tests on 28 metals, its plasma frequencies missed the measured ones by 13% in the median and were mostly too high, most of all in the magnets Fe and FeSn, at 1.7 and 2.6 times the measured."}, "notes": ["BoltzTraP2 interpolated the bands from 418 irreducible k-points. The sums over the Fermi surface are at 300 K, without spin–orbit coupling. The plasma frequency is Drude's, unscreened. All electrons are taken to have one mean free path λ, which isn't calculated. Correlations that make electrons heavier are left out."], "structure": {"cell": {"a": 11.658, "b": 4.448, "c": 7.443, "beta": 129.03}, "sites": [["Ca", "4i", 0.4472, 0, 0.7208], ["Ir", "4i", 0.1938, 0, 0.0884], ["Sn", "4i", 0.1621, 0, 0.7048], ["B", "2a", 0, 0, 0]], "relaxed_in": "r²SCAN", "starting_structure": "a guess, made by putting other elements into a known structure and scaling its cell"}, "values": {"plasma_frequency_eV": 3.29, "rms_fermi_velocity_1e5_m_per_s": 5.33, "resistivity_times_mean_free_path_1e-16_ohm_m2": 27.9, "lowest_plasma_frequency_eV": 1.83, "highest_plasma_frequency_eV": 4.08, "resistivity_times_mean_free_path_along_best_axis_1e-16_ohm_m2": 18.3, "resistivity_times_mean_free_path_along_worst_axis_1e-16_ohm_m2": 67.0}, "ground_state": {"method": "r²SCAN", "program": "dft", "energy_above_hull_meV_per_atom": 38, "magnetic_order": "none"}, "notes_on_the_results": {"notes": ["The plasma frequency is 4.08 eV along b, 3.54 at 4° from the normal to the bc plane and 1.83 at 4° from c, with a root mean square of 3.29. On their own k-mesh, these sums have 0.31 states per eV and atom at the Fermi level.", "The resistivity times λ is 18.3 × 10⁻¹⁶ Ω m² along b, 26.2 at 3° from the normal to the bc plane and 67.0 at 3° from c, with a harmonic mean of 27.9."]}, "run_times": {"this_property": ["r²SCAN single point with band energies, 3 runs (7 atoms, 288 k-points): from 10 s (bands at 137 k-points) to 15 s (bands at 320 k-points) on 16 vCPUs (AMD EPYC), summing to 39 s.", "BoltzTraP2, band interpolation and Boltzmann transport, 2 runs (7 atoms, 4 bands): 6 s (137 irreducible k-points) and 7 s (418 irreducible k-points) on 4 vCPUs (AMD EPYC).", "Together these used 11 vCPU-minutes."]}}